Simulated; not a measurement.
{"material": "I4/mcm V₅Si₃(110) on Fm-3m Li₂Se(110)", "family": "metals on semiconductors and insulators", "design": {"substrate": "Li2Se", "film": "V5Si3", "fit": 1}, "method": "One abrupt interface between two stoichiometric slabs in vacuum, at 0 K, with the film strained to the substrate. Indices are on the axes of each space group's standard setting. Each crystal was relaxed beforehand in r²SCAN+rVV10 in VASP. The learned potential PET-MAD ranked its faces and endings, and with D3 chose the arrangement, and but for magnetic metals and some other magnets set the film's thinning and inner displacements and each slab's far face, which DFT holds as they are. r²SCAN+rVV10 in our DFT code (PAW, 480 eV, dipole correction) relaxed up to 6 Å on each side of the interface, and the same atoms of each slab alone, for up to three pairs of endings. The values are those of the pair with the highest work of separation less the cost of its two cuts, which is the potential's less what the bare slabs gain in DFT. Band edges are those of the unstrained bulk crystals in HSE06, plus any spin–orbit shift from r²SCAN in VASP, lined up by the atoms' potentials in each slab's middle, and followed to the interface along any field there.", "check_against_measurements": {"summary": "The barriers were compared with published measurements on 249 pairs, whatever face was measured and with a pair's two barriers related by its measured gap, and were 0.45 eV off for electrons and 0.53 for holes (root mean square), with the largest misses on wide gaps. Their differences between two substrates under one metal beat predicting none, though for electrons only narrowly without the gaps of over 5 eV, but those between two metals on one substrate didn't: they were 0.44 eV off against 0.38, though 70% of those measured at 0.2 eV or more had the right sign. The works were compared with those of 62 pairs, mostly from liquid drops on ceramics or glass and then raised by 28% (the median by which the solid metals' calculated surface energies exceed their liquids' measured surface tensions), and were 0.76 J/m² too high on average, most of all on nitrides, SiC and diamond, and their differences were worse than predicting none (1.04 against 0.54 J/m²). The dipole is unchecked. Where two metals' barriers were calculated to differ by 0.65 eV or more, the measured difference was typically a third of that, so a ranking of metals is the calculation's, and may not hold in real contacts. The 25 electron barriers that were calculated at 0.6 eV or less, with 1.5 eV or more for holes, were 0.5 eV too low on average. About a fifth of the library was added after this comparison: most of its magnets, ordered alloys and semimetals, every crystal of over 24 atoms, and those with Pr, Nd or a noble gas. Eleven electron barriers with those metals, seven of them Cr's, were then 0.77 eV off, or 0.43 without Cr on BN, which was 2.2 eV too low. Three more were stopped unfinished.", "properties": {"electron barrier": {"bar": "missed, with an error in a change of substrate of 0.63 eV, against a bar of 0.40 and 1.31 for predicting no change", "least_change_taken_as_resolved": "0.65 eV"}, "hole barrier": {"bar": "missed, with an error in a change of substrate of 0.80 eV, against a bar of 0.40 and 1.71 for predicting no change", "least_change_taken_as_resolved": "0.8 eV"}}, "failed": {"a barrier's change between two metals on one substrate": "an error of 0.44 eV, against a bar of 0.40 and 0.38 for predicting no change", "work of separation": "an error in a change of 1.04 J/m², against a bar of 0.45 and 0.54 for predicting no change"}}, "known_limit": "Against measurements of liquid metals on crystals with a gap, this method's works of separation did worse than predicting no change. They are those of ideal, clean faces, and can be many times the measured ones, above all on diamond, SiC and nitrides. Our DFT code often warns that a k-mesh, which is shifted off Γ, lacks the crystal's symmetry. For 107 bulk crystals with that warning, the HSE06 gaps were within 0.1 eV of VASP's. Its effect on the slabs is untested.", "warnings": ["Nothing tests how far the two crystals would react in time, or whether this interface could be grown. Other faces, endings or oxygen contents can give very different values."], "substrate": {"formula": "Li2Se", "space_group": "Fm-3m", "lattice_lengths_A": [5.954, 5.954, 5.954], "face": "(110)", "cells_in_the_ending": 1, "outer_planes_before_relaxing": "Li₂Se, Li₂Se at 2.1 Å", "on_the_relaxed_bare_face": "each element's outermost atom lies at a depth of 0.0 Å for Se and 0.1 Å for Li", "hse06_gap_eV": 3.68, "r2scan_rvv10_gap_without_spin_orbit_coupling_eV": 3.4, "spin_orbit_coupling_included": true, "bare_ionisation_energy_eV": 5.78, "bare_electron_affinity_eV": 2.1}, "film": {"formula": "V5Si3", "space_group": "I4/mcm", "lattice_lengths_A": [9.34, 9.34, 4.69], "face": "(110)", "cells_in_the_ending": 1, "outer_planes_before_relaxing": "V₂Si, V₂ at 1.0 Å, V₂Si₂ at 2.3 Å", "on_the_relaxed_bare_face": "each element's outermost atom lies at a depth of 0.0 Å for Si and 0.1 Å for V", "note": "The lattice lengths are the unstrained crystal's, and the bare levels the strained film's.", "bare_work_function_eV": 3.99}, "fit": "3 cells of V₅Si₃(110) on 4 of Li₂Se(110), with [1-11] along [1-1-2], in 100.3 Å² and 204 atoms; the film is strained by +4.1% and +3.6% in the plane and −1.7% along its normal", "values": {"electron_barrier_eV": 0.56, "hole_barrier_eV": 3.12, "work_of_separation_J_per_m2": 1.08, "shortest_distance_across_A": 2.49, "interface_dipole_eV": 1.33}, "standard_errors": {}, "definitions": {"electron_barrier_eV": "The substrate's conduction edge less the Fermi level.", "hole_barrier_eV": "The Fermi level less the substrate's valence edge.", "work_of_separation_J_per_m2": "The energy to part the interface into two relaxed slabs, with the film still strained.", "shortest_distance_across_A": "The shortest distance between an atom of the substrate and one of the film.", "interface_dipole_eV": "How far joining raises the film's levels against the substrate's, from where a common vacuum level puts them."}, "search": ["the learned potential PET-MAD, with D3's dispersion, relaxed 30 placings of 3 pairs of endings, and has a work of separation of 1.46 J/m² for this one", "Li₂Se ends, before relaxing and in one cell of its face, in Li₂Se, Li₂Se at 2.1 Å", "V₅Si₃ ends, before relaxing and in one cell of its face, in V₂Si, V₂ at 1.0 Å, V₂Si₂ at 2.3 Å"], "other_endings": ["in the same DFT with V₅Si₃ ending in Si, V₂Si at 1.0 Å, V₂ at 2.0 Å (the cut goes through a plane of Si₂, and leaves it partly filled, with Si), which ranks 0.23 J/m² behind: electron barrier 1.35 eV, hole barrier 2.32 eV, dipole +1.18 eV and work of separation 1.00 J/m², with a bare work function of 4.64 eV for V₅Si₃ and Si–Se nearest across (its joined cell's furthest atom, of Li, moved 2.11 Å; less sure, for a rearranged joined cell and the start of a reaction or of mixing)", "in the same DFT with V₅Si₃ ending in Si₂, V₂Si at 1.0 Å, V₂ at 2.0 Å, which ranks 0.35 J/m² behind: electron barrier 1.09 eV, hole barrier 2.59 eV, dipole +1.73 eV and work of separation 0.75 J/m², with a bare work function of 4.92 eV for V₅Si₃ and Si–Se nearest across (its joined cell's furthest atom, of Se, moved 0.58 Å)"], "bonding": "shortest distance across 2.49 Å (Si–Li, the film's atom first); contacts within 1.17 times their covalent radii and 0.7 Å of both atoms' shortest: Si–Li 4.0 per nm² at 2.49–2.57 Å, V–Se 12.0 per nm² at 2.64–2.89 Å, V–Li 14.0 per nm² at 2.66–3.25 Å", "structure": {"cell_A": [[4.21, 5.954, 0.0], [-12.63, 5.954, 0.0], [0.0, 0.0, 44.8]], "symbols": "Li Li Se Li Li Se Li Li Se Li Li Se Li Li Se Li Li Se Li Li Se Li Li Se Li Li Se Li Li Se Li Li Se Li Li Se Li Li Se Li Li Se Li Li Se Li Li Se Li Li Se Li Li Se Li Li Se Li Li Se Li Li Se Li Li Se Li Li Se Li Li Se Li Li Se Li Li Se Li Li Se Li Li Se Li Li Se Li Li Se Li Li Se Li Li Se Li Li Se Li Li Se Li Li Se Li Li Se Si Si V V Si V V V V Si Si V V Si V V Si Si V V Si V V V V Si Si V V Si V V Si Si V V Si V V V V Si Si V V Si V V Si Si V V Si V V V V Si Si V V Si V V Si Si V V Si V V V V Si Si V V Si V V Si Si V V Si V V V V Si Si V V Si V V", "substrate_atoms": 108, "positions_from_the_learned_potential_A": [[-6.31, 7.28, 7.16], [-6.31, 10.58, 7.16], [-8.42, 5.95, 7.06], [-8.42, 10.44, 9.15], [-8.42, 7.42, 9.14], [-6.31, 8.93, 9.1], [-6.31, 7.44, 11.24], [-6.31, 10.42, 11.24], [-8.42, 5.95, 11.26], [-8.42, 10.42, 13.33], [-8.42, 7.44, 13.33], [-6.32, 8.93, 13.33], [-6.32, 7.44, 15.44], [-6.32, 10.42, 15.44], [-8.42, 5.95, 15.44], [-8.42, 10.42, 17.54], [-8.42, 7.44, 17.54], [-6.32, 8.93, 17.54], [-6.33, 7.46, 19.6], [-6.34, 10.42, 19.64], [-8.43, 5.95, 19.63], [-8.48, 10.36, 21.81], [-8.31, 7.4, 21.62], [-6.34, 8.98, 21.86], [-6.74, 7.9, 24.16], [-6.29, 10.53, 24.0], [-8.04, 5.71, 23.67], [-2.1, 7.28, 7.16], [-6.31, 4.63, 7.16], [-4.21, 5.95, 7.06], [-8.42, 4.49, 9.15], [-4.21, 7.42, 9.14], [-6.31, 2.98, 9.1], [-2.1, 7.44, 11.24], [-6.31, 4.47, 11.24], [-4.21, 5.95, 11.26], [-8.42, 4.47, 13.33], [-4.21, 7.44, 13.33], [-2.1, 8.93, 13.33], [-2.1, 7.44, 15.44], [-6.32, 4.47, 15.44], [-4.21, 5.95, 15.44], [-8.42, 4.47, 17.54], [-4.21, 7.44, 17.54], [-2.1, 8.93, 17.54], [-2.1, 7.43, 19.57], [-6.33, 4.49, 19.56], [-4.21, 5.97, 19.71], [-8.38, 4.37, 21.61], [-4.31, 7.46, 21.74], [-2.09, 8.92, 21.62], [-2.34, 7.65, 23.71], [-5.9, 4.34, 23.66], [-4.1, 6.0, 24.63], [-10.52, 7.28, 7.16], [2.11, 4.63, 7.16], [-12.63, 5.95, 7.06], [0.0, 4.49, 9.15], [-0.0, 1.46, 9.14], [-10.52, 8.93, 9.1], [-10.52, 7.44, 11.24], [2.11, 4.47, 11.24], [-12.63, 5.95, 11.26], [-0.0, 4.47, 13.33], [0.0, 1.49, 13.33], [2.1, 2.98, 13.33], [-10.53, 7.44, 15.44], [2.1, 4.47, 15.44], [0.0, 0.0, 15.44], [-0.0, 4.47, 17.54], [0.0, 1.49, 17.54], [2.1, 2.98, 17.54], [-10.53, 7.42, 19.58], [2.11, 4.47, 19.59], [-8.43, 11.9, 19.76], [-0.15, 4.53, 21.6], [0.05, 1.56, 21.74], [-10.53, 8.91, 21.67], [-10.1, 7.45, 23.69], [1.36, 4.09, 23.69], [-12.39, 6.13, 24.68], [-2.1, 1.32, 7.16], [-2.1, 4.63, 7.16], [0.0, 5.95, 7.06], [-4.21, 4.49, 9.15], [-0.0, 7.42, 9.14], [-2.1, 2.98, 9.1], [-2.1, 1.49, 11.24], [-2.1, 4.47, 11.24], [0.0, 5.95, 11.26], [-4.21, 4.47, 13.33], [-0.0, 7.44, 13.33], [-2.1, 2.98, 13.33], [-2.1, 1.49, 15.44], [-2.1, 4.47, 15.44], [0.0, 5.95, 15.44], [-4.21, 4.47, 17.54], [-0.0, 7.44, 17.54], [-2.1, 2.98, 17.54], [-2.09, 1.48, 19.63], [-2.08, 4.47, 19.57], [0.01, 5.96, 19.61], [-4.12, 4.3, 21.52], [-0.01, 7.5, 21.62], [-2.07, 2.92, 21.85], [-1.98, 1.13, 23.95], [-2.2, 4.05, 24.18], [-0.26, 6.19, 23.67], [-5.45, 8.01, 37.74], [-6.86, 9.99, 37.74], [-7.82, 7.82, 36.82], [-10.09, 6.21, 36.82], [-7.56, 5.04, 36.8], [-5.29, 9.61, 35.81], [-5.61, 6.41, 35.81], [-6.84, 4.02, 34.6], [-8.27, 6.04, 34.6], [-7.11, 8.32, 34.56], [-10.81, 5.71, 34.56], [-5.61, 6.4, 33.27], [-5.29, 9.61, 33.27], [-7.55, 5.03, 32.42], [-10.1, 6.21, 32.27], [-7.82, 7.82, 32.27], [-6.85, 9.99, 31.32], [-5.45, 8.01, 31.33], [-6.4, 5.82, 30.39], [-8.68, 4.22, 30.39], [-8.92, 6.96, 30.25], [-10.88, 5.62, 29.36], [-7.01, 8.41, 29.38], [-8.21, 6.04, 28.06], [-6.83, 4.07, 28.07], [-5.65, 6.33, 28.1], [-5.15, 9.7, 28.08], [-7.01, 8.44, 26.93], [-10.83, 5.62, 26.81], [-8.97, 7.23, 25.99], [-8.45, 4.39, 25.9], [-6.5, 5.77, 25.92], [-12.47, 6.03, 37.74], [-1.24, 2.05, 37.74], [2.0, 5.83, 36.82], [-0.27, 4.23, 36.82], [-10.37, 9.01, 36.8], [0.33, 1.68, 35.81], [-8.42, 10.37, 35.81], [-9.65, 7.99, 34.6], [1.55, 4.05, 34.6], [2.72, 6.34, 34.56], [-0.99, 3.72, 34.56], [-8.42, 10.37, 33.27], [0.32, 1.67, 33.27], [-10.36, 9.0, 32.42], [-0.27, 4.22, 32.27], [2.01, 5.84, 32.27], [-1.24, 2.05, 31.32], [-12.47, 6.03, 31.33], [-9.22, 9.81, 30.4], [1.13, 2.24, 30.41], [0.82, 5.08, 30.25], [-1.09, 3.64, 29.38], [2.79, 6.42, 29.37], [1.59, 3.99, 28.18], [-9.66, 8.06, 28.18], [-8.52, 10.37, 28.09], [0.43, 1.68, 28.12], [2.77, 6.45, 26.8], [-1.07, 3.65, 26.93], [0.94, 4.88, 26.01], [1.25, 2.33, 25.98], [-9.31, 9.77, 25.9], [-2.64, 4.04, 37.74], [-4.05, 6.02, 37.74], [-5.02, 3.85, 36.82], [-3.07, 8.2, 36.82], [-0.54, 7.02, 36.8], [-2.48, 5.65, 35.81], [-2.81, 2.44, 35.81], [0.17, 6.01, 34.6], [-1.25, 8.02, 34.6], [-4.3, 4.36, 34.56], [-3.8, 7.69, 34.56], [-2.81, 2.44, 33.27], [-2.48, 5.64, 33.27], [-0.54, 7.01, 32.42], [-3.08, 8.19, 32.27], [-5.01, 3.85, 32.27], [-4.05, 6.02, 31.32], [-2.64, 4.04, 31.33], [-3.62, 1.88, 30.39], [-1.69, 6.22, 30.39], [-6.15, 3.04, 30.23], [-3.9, 7.65, 29.36], [-4.2, 4.39, 29.36], [-1.25, 7.96, 28.07], [0.11, 6.0, 28.06], [-2.93, 2.34, 28.06], [-2.47, 5.71, 28.11], [-4.16, 4.37, 26.74], [-3.95, 7.65, 26.75], [-6.17, 3.03, 25.9], [-1.62, 6.2, 25.92], [0.32, 7.62, 25.9]], "relaxed_positions_A": [[-6.31, 7.28, 7.16], [-6.31, 10.58, 7.16], [-8.42, 5.95, 7.06], [-8.42, 10.44, 9.15], [-8.42, 7.42, 9.14], [-6.31, 8.93, 9.1], [-6.31, 7.44, 11.24], [-6.31, 10.42, 11.24], [-8.42, 5.95, 11.26], [-8.42, 10.42, 13.33], [-8.42, 7.44, 13.33], [-6.32, 8.93, 13.33], [-6.32, 7.44, 15.44], [-6.32, 10.42, 15.44], [-8.42, 5.95, 15.44], [-8.42, 10.42, 17.54], [-8.42, 7.44, 17.54], [-6.32, 8.93, 17.54], [-6.3, 7.47, 19.66], [-6.35, 10.42, 19.69], [-8.42, 5.95, 19.61], [-8.45, 10.42, 21.99], [-8.31, 7.41, 21.67], [-6.33, 8.98, 21.85], [-6.8, 7.94, 24.21], [-6.25, 10.55, 24.04], [-8.06, 5.72, 23.66], [-2.1, 7.28, 7.16], [-6.31, 4.63, 7.16], [-4.21, 5.95, 7.06], [-8.42, 4.49, 9.15], [-4.21, 7.42, 9.14], [-6.31, 2.98, 9.1], [-2.1, 7.44, 11.24], [-6.31, 4.47, 11.24], [-4.21, 5.95, 11.26], [-8.42, 4.47, 13.33], [-4.21, 7.44, 13.33], [-2.1, 8.93, 13.33], [-2.1, 7.44, 15.44], [-6.32, 4.47, 15.44], [-4.21, 5.95, 15.44], [-8.42, 4.47, 17.54], [-4.21, 7.44, 17.54], [-2.1, 8.93, 17.54], [-2.11, 7.42, 19.62], [-6.3, 4.49, 19.61], [-4.2, 5.96, 19.72], [-8.37, 4.37, 21.63], [-4.33, 7.42, 21.92], [-2.08, 8.93, 21.61], [-2.27, 7.65, 23.72], [-5.98, 4.33, 23.69], [-4.1, 5.98, 24.52], [-10.52, 7.28, 7.16], [2.11, 4.63, 7.16], [-12.63, 5.95, 7.06], [0.0, 4.49, 9.15], [-0.0, 1.46, 9.14], [-10.52, 8.93, 9.1], [-10.52, 7.44, 11.24], [2.11, 4.47, 11.24], [-12.63, 5.95, 11.26], [0.0, 4.47, 13.33], [0.0, 1.49, 13.33], [2.1, 2.98, 13.33], [-10.53, 7.44, 15.44], [2.1, 4.47, 15.44], [0.0, 0.0, 15.44], [0.0, 4.47, 17.54], [0.0, 1.49, 17.54], [2.1, 2.98, 17.54], [-10.54, 7.43, 19.62], [2.12, 4.47, 19.63], [-8.42, 11.9, 19.74], [-0.13, 4.54, 21.66], [0.06, 1.52, 21.89], [-10.51, 8.92, 21.67], [-10.14, 7.4, 23.7], [1.5, 4.18, 23.7], [-12.43, 6.07, 24.47], [-2.1, 1.32, 7.16], [-2.1, 4.63, 7.16], [0.0, 5.95, 7.06], [-4.21, 4.49, 9.15], [-0.0, 7.42, 9.14], [-2.1, 2.98, 9.1], [-2.1, 1.49, 11.24], [-2.1, 4.47, 11.24], [0.0, 5.95, 11.26], [-4.21, 4.47, 13.33], [0.0, 7.44, 13.33], [-2.1, 2.98, 13.33], [-2.1, 1.49, 15.44], [-2.1, 4.47, 15.44], [0.0, 5.95, 15.44], [-4.21, 4.47, 17.54], [0.0, 7.44, 17.54], [-2.1, 2.98, 17.54], [-2.06, 1.48, 19.68], [-2.09, 4.45, 19.64], [0.01, 5.96, 19.6], [-4.09, 4.42, 21.74], [-0.01, 7.53, 21.63], [-2.06, 2.94, 21.83], [-1.99, 1.19, 24.0], [-2.07, 4.03, 24.24], [-0.23, 6.19, 23.67], [-5.46, 8.0, 37.73], [-6.87, 9.99, 37.73], [-7.83, 7.81, 36.81], [-10.1, 6.21, 36.81], [-7.57, 5.03, 36.8], [-5.3, 9.61, 35.81], [-5.62, 6.4, 35.81], [-6.85, 4.02, 34.6], [-8.28, 6.03, 34.59], [-7.12, 8.32, 34.55], [-10.82, 5.7, 34.55], [-5.62, 6.4, 33.26], [-5.3, 9.61, 33.26], [-7.56, 5.02, 32.42], [-10.11, 6.2, 32.27], [-7.83, 7.82, 32.27], [-6.86, 9.99, 31.32], [-5.46, 8.0, 31.32], [-6.41, 5.82, 30.38], [-8.7, 4.21, 30.38], [-8.93, 6.96, 30.26], [-10.89, 5.63, 29.35], [-7.02, 8.4, 29.36], [-8.24, 6.05, 28.06], [-6.86, 4.06, 28.07], [-5.67, 6.32, 28.09], [-5.18, 9.73, 28.05], [-7.05, 8.4, 26.97], [-10.87, 5.67, 26.79], [-9.0, 7.24, 25.99], [-8.39, 4.37, 25.9], [-6.48, 5.77, 25.89], [-12.48, 6.02, 37.73], [-1.25, 2.05, 37.73], [1.99, 5.83, 36.81], [-0.28, 4.22, 36.81], [-10.38, 9.0, 36.8], [0.31, 1.67, 35.81], [-8.43, 10.37, 35.81], [-9.66, 7.98, 34.6], [1.54, 4.05, 34.59], [2.71, 6.33, 34.55], [-1.0, 3.71, 34.55], [-8.43, 10.37, 33.26], [0.31, 1.67, 33.26], [-10.37, 8.99, 32.42], [-0.28, 4.21, 32.27], [2.0, 5.83, 32.27], [-1.25, 2.05, 31.32], [-12.48, 6.02, 31.32], [-9.22, 9.8, 30.4], [1.12, 2.23, 30.4], [0.81, 5.07, 30.27], [-1.1, 3.64, 29.36], [2.77, 6.41, 29.36], [1.58, 3.99, 28.2], [-9.69, 8.05, 28.2], [-8.53, 10.34, 28.09], [0.41, 1.7, 28.11], [2.78, 6.38, 26.79], [-1.06, 3.66, 26.98], [0.91, 4.86, 26.02], [1.22, 2.29, 25.96], [-9.35, 9.8, 25.92], [-2.65, 4.03, 37.73], [-4.06, 6.02, 37.73], [-5.03, 3.84, 36.81], [-3.09, 8.19, 36.81], [-0.55, 7.02, 36.8], [-2.49, 5.64, 35.81], [-2.82, 2.43, 35.81], [0.16, 6.0, 34.6], [-1.26, 8.02, 34.59], [-4.31, 4.35, 34.55], [-3.81, 7.68, 34.55], [-2.82, 2.43, 33.26], [-2.5, 5.64, 33.26], [-0.55, 7.01, 32.42], [-3.09, 8.18, 32.27], [-5.02, 3.85, 32.27], [-4.06, 6.02, 31.32], [-2.65, 4.03, 31.32], [-3.63, 1.87, 30.38], [-1.71, 6.22, 30.38], [-6.17, 3.04, 30.23], [-3.91, 7.65, 29.34], [-4.21, 4.38, 29.34], [-1.26, 7.97, 28.08], [0.1, 5.98, 28.09], [-2.94, 2.3, 28.05], [-2.46, 5.71, 28.09], [-4.17, 4.37, 26.69], [-3.94, 7.63, 26.7], [-6.17, 3.03, 25.89], [-1.66, 6.25, 25.9], [0.26, 7.64, 25.9]], "largest_force_eV_per_A": 0.052}, "run_times": ["structure search with the learned potential PET-MAD and D3 (204 atoms): 323 s on 16 vCPUs (Intel Xeon).", "r²SCAN+rVV10 potentials and edges of a bulk crystal in our DFT code (3 atoms): 9 s on 16 vCPUs (AMD EPYC).", "HSE06 band edges of a bulk crystal in our DFT code (3 atoms): 5 s on 16 vCPUs (AMD EPYC).", "r²SCAN+rVV10 relaxation of a slab in our DFT code, 7 runs (96 to 204 atoms): 77 to 993 s each on 16 vCPUs (AMD EPYC, Intel Xeon).", "r²SCAN+rVV10 single point of a slab in our DFT code, 7 runs (96 to 204 atoms): 79 to 427 s each on 16 vCPUs (Intel Xeon)."]}